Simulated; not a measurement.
{"material": "amorphous Al₄₇Si₂₉Ta₁₉Ti₅ oxide", "family": "silicate, aluminate and oxynitride glasses", "design": {"Al": 47, "Mg": 0, "Sr": 0, "La": 0, "Y": 0, "Sc": 0, "Ta": 19, "Ti": 5, "nitrogen": 0}, "nominal_atomic_percent": {"Al": 16.43, "Si": 10.14, "Ta": 6.64, "Ti": 1.75, "O": 65.03}, "method": "One small cell of this glass, which a learned potential quenched from the melt. r²SCAN in the DFT code relaxed the atoms without spin, in a cell whose volume the potential had set, and HSE06 was run on the result. A gap lies between a cell's highest filled and lowest empty levels at Γ, so tail and defect states count. The formation energy is from the elements' crystals and O₂ and N₂ molecules, with no correction. The quench is many orders of magnitude faster than any real melt's, and the glass has no hydrogen or pores, so a deposited film may be denser or lighter. This composition may crystallise or unmix when it is really melted.", "check_against_measurements": "None of these values has been checked against measurements.", "atoms_in_the_cell": {"Al": 13, "O": 52, "Si": 9, "Ta": 5, "Ti": 1}, "shows_crystalline_order": false, "formation_energy_ev_per_atom": -3.013, "r2scan_gap_ev": 3.1, "hse06_gap_ev": 4.424, "relaxation": {"converged": true, "steps": 9, "energy_change_ev": -0.166, "largest_force_left_ev_per_angstrom": 0.054}, "structure_from_the_learned_potential": {"cubic_cell_side_angstrom": 10.38, "positions_angstrom": {"Al": [[5.933, 9.336, 0.918], [5.247, 6.884, 9.415], [6.548, 2.424, 8.893], [5.117, 0.395, 6.886], [7.657, 5.123, 9.957], [0.067, 1.674, 2.284], [8.732, 6.375, 5.862], [1.276, 6.74, 2.058], [8.902, 9.4, 1.779], [8.254, 2.085, 4.54], [10.054, 5.801, 8.757], [7.521, 1.747, 1.521], [1.764, 9.666, 1.894]], "O": [[6.625, 6.391, 3.569], [7.416, 5.44, 6.273], [3.561, 3.049, 1.347], [2.503, 1.997, 8.917], [7.855, 5.119, 1.344], [4.489, 1.566, 5.802], [5.205, 4.018, 6.435], [4.851, 0.191, 0.318], [10.075, 5.681, 6.952], [2.451, 8.691, 5.838], [2.79, 9.608, 3.285], [2.025, 5.191, 1.919], [5.357, 8.071, 1.923], [8.409, 8.162, 2.848], [1.737, 8.135, 0.886], [1.519, 7.466, 3.615], [6.456, 1.101, 7.813], [4.612, 5.454, 2.295], [8.285, 9.187, 8.193], [9.357, 4.328, 9.481], [2.245, 0.642, 0.921], [8.553, 0.592, 5.401], [9.382, 5.676, 4.38], [6.654, 2.64, 4.692], [7.951, 2.212, 10.124], [8.446, 6.624, 9.142], [5.102, 2.798, 9.821], [5.877, 5.48, 10.303], [6.483, 8.233, 9.889], [10.189, 1.946, 8.576], [5.526, 6.291, 7.831], [9.525, 3.096, 5.164], [4.116, 7.379, 4.126], [10.016, 6.431, 1.713], [10.329, 2.465, 0.768], [1.271, 3.235, 6.923], [8.61, 8.073, 5.776], [6.986, 4.108, 8.443], [8.732, 1.883, 2.822], [1.823, 4.738, 4.602], [4.184, 3.429, 4.043], [1.348, 2.479, 3.144], [0.054, 10.247, 2.182], [1.117, 6.396, 9.407], [3.643, 7.342, 9.695], [1.413, 0.494, 7.024], [1.722, 8.728, 8.493], [6.018, 9.484, 6.051], [6.27, 2.887, 1.833], [7.342, 10.349, 1.478], [9.077, 8.753, 0.196], [3.828, 10.022, 7.746]], "Si": [[2.388, 9.554, 7.233], [5.17, 2.889, 5.23], [6.226, 5.004, 7.207], [1.282, 1.881, 7.843], [2.753, 8.307, 4.256], [8.104, 8.234, 9.458], [5.18, 6.861, 2.984], [9.536, 2.718, 9.818], [2.085, 7.65, 9.663]], "Ta": [[2.623, 3.833, 3.035], [7.814, 9.611, 6.398], [8.457, 6.279, 2.755], [3.597, 1.569, 0.045], [0.378, 4.319, 5.666]], "Ti": [[5.218, 4.11, 1.133]]}}, "structure_relaxed_by_dft": {"cubic_cell_side_angstrom": 10.38, "positions_angstrom": {"Al": [[5.904, 9.321, 0.938], [5.236, 6.874, 9.414], [6.554, 2.426, 8.849], [5.126, 0.413, 6.866], [7.642, 5.123, 9.944], [0.061, 1.662, 2.26], [8.699, 6.411, 5.863], [1.292, 6.726, 2.099], [8.901, 9.386, 1.772], [8.231, 2.09, 4.518], [10.052, 5.818, 8.75], [7.493, 1.743, 1.49], [1.78, 9.662, 1.934]], "O": [[6.639, 6.384, 3.577], [7.412, 5.411, 6.234], [3.563, 3.014, 1.351], [2.468, 2.024, 8.933], [7.851, 5.162, 1.325], [4.477, 1.576, 5.798], [5.199, 3.998, 6.491], [4.859, 0.186, 0.307], [10.047, 5.731, 6.954], [2.503, 8.71, 5.867], [2.816, 9.604, 3.318], [2.06, 5.183, 1.947], [5.334, 8.046, 1.933], [8.376, 8.135, 2.807], [1.742, 8.127, 0.92], [1.523, 7.467, 3.648], [6.502, 1.106, 7.751], [4.65, 5.432, 2.291], [8.256, 9.204, 8.208], [9.373, 4.332, 9.481], [2.277, 0.613, 0.93], [8.527, 0.613, 5.392], [9.398, 5.675, 4.417], [6.648, 2.679, 4.693], [7.952, 2.222, 10.11], [8.437, 6.625, 9.132], [5.129, 2.76, 9.813], [5.855, 5.449, 10.274], [6.479, 8.216, 9.914], [10.165, 1.927, 8.557], [5.572, 6.331, 7.822], [9.567, 3.077, 5.07], [4.113, 7.356, 4.142], [10.041, 6.393, 1.764], [10.347, 2.461, 0.744], [1.233, 3.251, 6.934], [8.565, 8.106, 5.757], [7.006, 4.116, 8.432], [8.717, 1.881, 2.787], [1.739, 4.671, 4.569], [4.157, 3.482, 4.093], [1.396, 2.408, 3.087], [0.051, 10.239, 2.179], [1.108, 6.417, 9.412], [3.634, 7.33, 9.715], [1.434, 0.507, 7.027], [1.744, 8.766, 8.523], [6.029, 9.497, 6.041], [6.282, 2.913, 1.832], [7.339, 10.342, 1.463], [9.093, 8.724, 0.194], [3.853, 10.064, 7.777]], "Si": [[2.417, 9.573, 7.254], [5.157, 2.912, 5.252], [6.231, 5.015, 7.198], [1.269, 1.887, 7.846], [2.765, 8.301, 4.283], [8.091, 8.235, 9.464], [5.191, 6.848, 3.017], [9.538, 2.722, 9.809], [2.08, 7.674, 9.687]], "Ta": [[2.628, 3.795, 3.023], [7.799, 9.643, 6.409], [8.468, 6.264, 2.765], [3.597, 1.555, 0.031], [0.33, 4.335, 5.663]], "Ti": [[5.221, 4.12, 1.119]]}}, "run_times": ["a learned potential's quench at 7 K/ps in LAMMPS, 4 melts to a run, 4 runs (398 to 400 atoms): 3,611 to 5,152 s each on 4 vCPUs (AMD EPYC).", "a learned potential's quench of 6 small cells in LAMMPS (80 atoms): 191 s on 4 vCPUs (AMD EPYC).", "r²SCAN relaxation, 6 runs (77 to 83 atoms): 30 to 74 s each on 16 vCPUs (AMD EPYC, Intel Xeon).", "r²SCAN single point, 6 runs (77 to 83 atoms): 8 to 14 s each on 16 vCPUs (AMD EPYC, Intel Xeon).", "HSE06 single point, 6 runs (77 to 83 atoms): 14 to 24 s each on 16 vCPUs (AMD EPYC, Intel Xeon)."]}